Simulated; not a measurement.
{"material": "I-42d CuInSe₂(103) on P6₃/mmc LiNbO₂(0001)", "family": "junctions of semiconductors and insulators", "design": {"substrate": "LiNbO2", "film": "CuInSe2", "fit": 1}, "method": "One abrupt interface between two stoichiometric slabs in vacuum, at 0 K, with the film strained to the substrate. Indices are on the axes of each space group's standard setting. Each crystal was relaxed beforehand in r²SCAN+rVV10 in VASP. The learned potential PET-MAD ranked its faces and endings, and with D3 chose the arrangement, and but for magnetic metals and some other magnets set the film's thinning and inner displacements and each slab's far face, which DFT holds as they are. r²SCAN+rVV10 in our DFT code (PAW, 480 eV, dipole correction) relaxed up to 6 Å on each side of the interface, and the same atoms of each slab alone, for up to three pairs of endings. The values are those of the pair with the highest work of separation less the cost of its two cuts, which is the potential's less what the bare slabs gain in DFT. Band edges are those of the unstrained bulk crystals in HSE06, plus any spin–orbit shift from r²SCAN in VASP, lined up by the atoms' potentials in each slab's middle, and followed to the interface along any field there.", "check_against_measurements": {"summary": "The valence offsets were compared with published measurements on 103 pairs, whatever face was measured, and the conduction offsets on 40, many of them derived from measured gaps. They were 0.91 and 0.93 eV off (root mean square). Half of the valence offsets were within 0.38 eV, but 19 missed by over 1 eV, and the worst by 3.9 eV. Sorted afterwards, those with a face that is said to be made neutral by a partly filled plane, or with a warning of a field, did no better than predicting no change, and those with a gap of over 6 eV were about 1.2 eV off. The work and the dipole are unchecked. About a fifth of the library was added after this comparison: most of its magnets, ordered alloys and semimetals, every crystal of over 24 atoms, and those with Pr, Nd or a noble gas.", "properties": {"valence offset": {"bar": "missed, with a mean error in a change of 0.92 eV, against a bar of 0.35 and 1.76 for predicting no change", "least_change_taken_as_resolved": "0.95 eV"}, "conduction offset": {"bar": "missed, with a mean error in a change of 0.70 eV, against a bar of 0.35 and 1.42 for predicting no change", "least_change_taken_as_resolved": "0.95 eV"}}}, "known_limit": "Our DFT code often warns that a k-mesh, which is shifted off Γ, lacks the crystal's symmetry. For 107 bulk crystals with that warning, the HSE06 gaps were within 0.1 eV of VASP's. Its effect on the slabs is untested.", "warnings": ["Nothing tests how far the two crystals would react in time, or whether this interface could be grown. Other faces, endings or oxygen contents can give very different values."], "caution": "Some of these results are doubtful; see the notes after them.", "substrate": {"formula": "LiNbO2", "space_group": "P6_3/mmc", "lattice_lengths_A": [2.896, 2.896, 10.366], "face": "(0001)", "cells_in_the_ending": 2, "outer_planes_before_relaxing": "Li, O₂ at 1.3 Å, Nb₂ at 2.6 Å", "on_the_relaxed_bare_face": "each element's outermost atom lies at a depth of 0.0 Å for Li, 0.9 Å for O and 2.2 Å for Nb", "hse06_gap_eV": 2.36, "r2scan_rvv10_gap_without_spin_orbit_coupling_eV": 1.85, "spin_orbit_coupling_included": true, "bare_ionisation_energy_eV": 1.79, "bare_electron_affinity_eV": -0.57}, "film": {"formula": "CuInSe2", "space_group": "I-42d", "lattice_lengths_A": [5.786, 5.786, 11.613], "face": "(103)", "cells_in_the_ending": 1, "outer_planes_before_relaxing": "Cu, Se at 0.4 Å, Cu at 0.8 Å, Se at 1.3 Å", "on_the_relaxed_bare_face": "each element's outermost atom lies at a depth of 0.0 Å for Se, 1.0 Å for Cu and 2.1 Å for In", "note": "The lattice lengths are the unstrained crystal's, and the bare levels the strained film's.", "hse06_gap_eV": 0.74, "r2scan_rvv10_gap_without_spin_orbit_coupling_eV": 0.03, "spin_orbit_coupling_included": true, "bare_ionisation_energy_eV": 5.71, "bare_electron_affinity_eV": 4.96}, "fit": "1 cell of CuInSe₂(103) on 8 of LiNbO₂(0001), with [010] along [2-1-10], in 58.1 Å² and 184 atoms; the film is strained by +0.1% and −3.9% in the plane and +1.5% along its normal", "values": {"valence_offset_eV": -0.4, "conduction_offset_eV": -2.02, "work_of_separation_J_per_m2": 0.78, "shortest_distance_across_A": 2.6, "interface_dipole_eV": 3.52, "alignment": "staggered (type II), with the lower conduction edge in CuInSe₂ and the higher valence edge in LiNbO₂"}, "standard_errors": {"valence_offset_eV": 0.2, "conduction_offset_eV": 0.2, "interface_dipole_eV": 0.21, "shortest_distance_across_A": 0.05}, "definitions": {"valence_offset_eV": "The film's valence edge less the substrate's.", "conduction_offset_eV": "The film's conduction edge less the substrate's.", "work_of_separation_J_per_m2": "The energy to part the interface into two relaxed slabs, with the film still strained.", "shortest_distance_across_A": "The shortest distance between an atom of the substrate and one of the film.", "interface_dipole_eV": "How far joining raises the film's levels against the substrate's, from where a common vacuum level puts them.", "standard_errors": "Rough allowances for tied endings, a field in a slab, charge in r²SCAN's bands or a semimetal's gap on the k-mesh. They aren't statistical, and leave out the method's own error."}, "search": ["the learned potential PET-MAD, with D3's dispersion, relaxed 32 placings of 2 pairs of endings, and has a work of separation of 1.11 J/m² for this one", "LiNbO₂(0001) is made neutral by a partly filled outer plane, and ends, before relaxing and in 2 cells of its face, in Li, O₂ at 1.3 Å, Nb₂ at 2.6 Å", "CuInSe₂ ends, before relaxing and in one cell of its face, in Cu, Se at 0.4 Å, Cu at 0.8 Å, Se at 1.3 Å"], "other_endings": ["in the same DFT with CuInSe₂ ending in Se, In at 0.3 Å, Se at 0.7 Å, In at 1.1 Å, which ranks 0.01 J/m² behind: valence offset −0.43 eV, conduction offset −2.05 eV, dipole +3.67 eV and work of separation 0.78 J/m², with a bare ionisation energy of 5.88 eV for CuInSe₂ and Se–Li nearest across (its joined cell's furthest atom, of Li, moved 1.86 Å; less sure, for charge in r²SCAN's own bands, states deep in a bare slab's gap and a rearranged joined cell)", "another pair of endings ties with the first, in this ranking or in the potential's alone, so its values could have come first"], "bonding": "shortest distance across 2.60 Å (Se–Li, the film's atom first); contacts within 1.17 times their covalent radii and 0.7 Å of both atoms' shortest: Se–Li 6.9 per nm² at 2.60–2.69 Å, Cu–Li 1.7 per nm² at 2.65 Å", "structure": {"cell_A": [[2.896, -5.016, 0.0], [10.137, 2.508, 0.0], [0.0, 0.0, 57.6]], "symbols": "Li O O Nb Nb O O Li Li O O Nb Nb O O Li Li O O Nb Nb O O Li Li O O Nb Nb O O Li Li O O Nb Nb O O Li Li O O Nb Nb O O Li Li O O Nb Nb O O Li Li O O Nb Nb O O Li Li O O Nb Nb O O Li Li O O Nb Nb O O Li Li O O Nb Nb O O Li Li O O Nb Nb O O Li Li O O Nb Nb O O Li Li O O Nb Nb O O Li Li O O Nb Nb O O Li Li O O Nb Nb O O Li Se In Se In Se Cu Se Cu Se In Se In Se Cu Se Cu Se In Se In Se Cu Se Cu Se In Se In Se Cu Se Cu Se In Se In Se Cu Se Cu Se In Se In Se Cu Se Cu Se In Se In Se Cu Se Cu", "substrate_atoms": 128, "positions_from_the_learned_potential_A": [[7.28, -2.49, 6.87], [5.82, -1.66, 7.71], [4.33, -4.19, 7.78], [4.33, -0.84, 9.03], [2.91, -3.34, 9.09], [5.78, -1.68, 10.37], [4.36, -4.17, 10.4], [7.24, -2.51, 11.64], [4.36, -2.5, 11.64], [4.34, -0.84, 12.91], [2.9, -3.34, 12.91], [5.79, -1.67, 14.23], [4.34, -4.18, 14.23], [4.34, -0.84, 15.55], [2.9, -3.34, 15.55], [7.24, -2.51, 16.82], [4.34, -2.51, 16.82], [5.79, -1.67, 18.09], [4.34, -4.18, 18.09], [4.34, -0.84, 19.41], [2.9, -3.34, 19.41], [5.79, -1.67, 20.74], [4.34, -4.18, 20.74], [7.24, -2.51, 22.01], [4.35, -2.51, 22.02], [4.35, -0.84, 23.27], [2.88, -3.35, 23.26], [5.8, -1.67, 24.6], [4.33, -4.19, 24.58], [4.32, -0.85, 25.87], [2.92, -3.33, 25.84], [4.26, -2.46, 27.09], [5.84, 0.02, 6.87], [4.37, 0.85, 7.71], [2.88, -1.68, 7.78], [5.78, -3.35, 9.03], [1.46, -0.83, 9.09], [4.33, 0.83, 10.37], [2.91, -1.66, 10.4], [5.79, -0.01, 11.64], [2.91, 0.01, 11.64], [5.79, -3.34, 12.91], [1.45, -0.84, 12.91], [4.34, 0.84, 14.23], [2.9, -1.67, 14.23], [5.79, -3.34, 15.55], [1.45, -0.84, 15.55], [5.79, 0.0, 16.82], [2.9, -0.0, 16.82], [4.34, 0.84, 18.09], [2.9, -1.67, 18.09], [5.79, -3.34, 19.41], [1.45, -0.84, 19.41], [4.34, 0.84, 20.74], [2.9, -1.67, 20.74], [5.78, -0.01, 22.02], [2.9, -0.0, 22.02], [5.79, -3.34, 23.27], [1.43, -0.84, 23.26], [4.35, 0.84, 24.6], [2.89, -1.68, 24.57], [5.76, -3.36, 25.9], [1.48, -0.82, 25.85], [2.97, -0.05, 27.04], [1.49, -2.49, 6.87], [10.17, 0.85, 7.71], [8.67, -1.68, 7.78], [8.68, 1.67, 9.03], [7.25, -0.83, 9.09], [10.12, 0.83, 10.37], [8.71, -1.66, 10.4], [11.58, -0.01, 11.64], [8.7, 0.01, 11.64], [8.69, 1.67, 12.91], [7.24, -0.84, 12.91], [10.14, 0.84, 14.23], [8.69, -1.67, 14.23], [8.69, 1.67, 15.55], [7.24, -0.84, 15.55], [1.45, -2.51, 16.82], [8.69, -0.0, 16.82], [10.14, 0.84, 18.09], [8.69, -1.67, 18.09], [8.69, 1.67, 19.41], [7.24, -0.84, 19.41], [10.14, 0.84, 20.74], [8.69, -1.67, 20.74], [11.58, -0.01, 22.03], [8.69, 0.01, 22.01], [8.7, 1.68, 23.27], [7.23, -0.85, 23.22], [10.14, 0.84, 24.62], [8.68, -1.68, 24.54], [8.64, 1.65, 25.88], [7.27, -0.83, 25.8], [8.59, 0.02, 27.08], [2.94, -4.99, 6.87], [11.61, -1.66, 7.71], [7.22, 0.82, 7.78], [10.13, -0.84, 9.03], [8.7, -3.34, 9.09], [11.57, -1.68, 10.37], [7.26, 0.84, 10.4], [10.14, 2.5, 11.64], [10.15, -2.5, 11.64], [10.14, -0.84, 12.91], [8.69, -3.34, 12.91], [11.58, -1.67, 14.23], [7.24, 0.84, 14.23], [10.14, -0.84, 15.55], [8.69, -3.34, 15.55], [0.0, 0.0, 16.82], [10.14, -2.51, 16.82], [11.58, -1.67, 18.09], [7.24, 0.84, 18.09], [10.14, -0.84, 19.41], [8.69, -3.34, 19.41], [11.58, -1.67, 20.74], [7.24, 0.84, 20.74], [10.13, 2.5, 22.03], [10.15, -2.5, 22.01], [10.15, -0.82, 23.28], [8.67, -3.35, 23.22], [11.59, -1.67, 24.62], [7.23, 0.83, 24.54], [10.08, -0.86, 25.9], [8.71, -3.32, 25.81], [10.07, -2.56, 27.02], [2.76, -1.96, 50.73], [3.81, -0.05, 49.67], [6.39, 0.15, 49.96], [10.23, -2.9, 48.67], [9.83, 2.28, 49.01], [3.32, -2.89, 48.64], [5.73, -3.23, 48.11], [6.67, -0.96, 47.85], [8.94, -1.39, 47.07], [10.23, 0.89, 46.87], [2.58, -2.11, 46.44], [3.36, 0.33, 46.02], [5.92, 0.02, 45.75], [9.62, -2.79, 45.22], [9.08, 2.07, 44.8], [2.85, -3.32, 44.4], [5.14, -3.76, 43.9], [6.18, -1.42, 43.58], [8.7, -1.89, 43.17], [9.55, 0.52, 42.76], [1.96, -2.25, 42.45], [2.73, -0.05, 41.94], [5.08, -0.24, 41.54], [8.98, -3.13, 41.14], [8.38, 1.45, 40.63], [2.18, -3.73, 40.31], [4.7, -4.2, 39.91], [5.55, -1.79, 39.5], [8.1, -2.06, 39.18], [8.87, 0.15, 38.67], [11.21, -0.04, 38.27], [2.08, -0.42, 37.87], [4.38, -0.86, 37.36], [8.32, -3.53, 37.04], [7.94, 1.01, 36.64], [11.69, -1.59, 36.23], [4.1, -4.37, 35.91], [4.87, -2.16, 35.41], [7.21, -2.35, 35.0], [8.22, -0.22, 34.6], [10.51, -0.66, 34.1], [1.42, -0.83, 33.78], [3.95, -1.29, 33.38], [4.79, 1.11, 32.96], [7.36, 0.91, 32.71], [11.15, -1.97, 32.11], [3.35, -4.58, 31.77], [4.07, -2.33, 31.19], [6.46, -2.9, 30.89], [7.75, -0.68, 30.65], [10.26, -0.85, 30.17], [0.48, -0.75, 29.32], [3.11, -1.47, 29.16], [4.43, 0.39, 29.57], [6.59, 0.43, 28.64], [10.95, -2.9, 29.36]], "relaxed_positions_A": [[7.28, -2.49, 6.87], [5.82, -1.66, 7.71], [4.33, -4.19, 7.78], [4.33, -0.84, 9.03], [2.91, -3.34, 9.09], [5.78, -1.68, 10.37], [4.36, -4.17, 10.4], [7.24, -2.51, 11.64], [4.36, -2.5, 11.64], [4.34, -0.84, 12.91], [2.9, -3.34, 12.91], [5.79, -1.67, 14.23], [4.34, -4.18, 14.23], [4.34, -0.84, 15.55], [2.9, -3.34, 15.55], [7.24, -2.51, 16.82], [4.34, -2.51, 16.82], [5.79, -1.67, 18.09], [4.34, -4.18, 18.09], [4.34, -0.84, 19.41], [2.9, -3.34, 19.41], [5.79, -1.67, 20.74], [4.34, -4.18, 20.74], [7.23, -2.51, 22.02], [4.35, -2.51, 22.02], [4.34, -0.83, 23.28], [2.88, -3.35, 23.28], [5.79, -1.67, 24.62], [4.33, -4.18, 24.59], [4.31, -0.85, 25.89], [2.93, -3.32, 25.85], [4.26, -2.48, 27.05], [5.84, 0.02, 6.87], [4.37, 0.85, 7.71], [2.88, -1.68, 7.78], [5.78, -3.35, 9.03], [1.46, -0.83, 9.09], [4.33, 0.83, 10.37], [2.91, -1.66, 10.4], [5.79, -0.01, 11.64], [2.91, 0.01, 11.64], [5.79, -3.34, 12.91], [1.45, -0.84, 12.91], [4.34, 0.84, 14.23], [2.9, -1.67, 14.23], [5.79, -3.34, 15.55], [1.45, -0.84, 15.55], [5.79, 0.0, 16.82], [2.9, 0.0, 16.82], [4.34, 0.84, 18.09], [2.9, -1.67, 18.09], [5.79, -3.34, 19.41], [1.45, -0.84, 19.41], [4.34, 0.84, 20.74], [2.9, -1.67, 20.74], [5.78, -0.01, 22.02], [2.9, 0.0, 22.02], [5.79, -3.34, 23.29], [1.43, -0.84, 23.28], [4.35, 0.84, 24.62], [2.88, -1.68, 24.58], [5.75, -3.37, 25.92], [1.48, -0.82, 25.86], [2.94, -0.04, 27.01], [1.49, -2.49, 6.87], [10.17, 0.85, 7.71], [8.67, -1.68, 7.78], [8.68, 1.67, 9.03], [7.25, -0.83, 9.09], [10.12, 0.83, 10.37], [8.71, -1.66, 10.4], [11.58, -0.01, 11.64], [8.7, 0.01, 11.64], [8.69, 1.67, 12.91], [7.24, -0.84, 12.91], [10.14, 0.84, 14.23], [8.69, -1.67, 14.23], [8.69, 1.67, 15.55], [7.24, -0.84, 15.55], [1.45, -2.51, 16.82], [8.69, 0.0, 16.82], [10.14, 0.84, 18.09], [8.69, -1.67, 18.09], [8.69, 1.67, 19.41], [7.24, -0.84, 19.41], [10.14, 0.84, 20.74], [8.69, -1.67, 20.74], [11.57, -0.0, 22.03], [8.7, 0.01, 22.02], [8.7, 1.68, 23.29], [7.23, -0.84, 23.25], [10.14, 0.84, 24.64], [8.68, -1.67, 24.56], [8.64, 1.65, 25.9], [7.27, -0.82, 25.81], [8.59, 0.01, 27.03], [2.94, -4.99, 6.87], [11.61, -1.66, 7.71], [7.22, 0.82, 7.78], [10.13, -0.84, 9.03], [8.7, -3.34, 9.09], [11.57, -1.68, 10.37], [7.26, 0.84, 10.4], [10.14, 2.5, 11.64], [10.15, -2.5, 11.64], [10.14, -0.84, 12.91], [8.69, -3.34, 12.91], [11.58, -1.67, 14.23], [7.24, 0.84, 14.23], [10.14, -0.84, 15.55], [8.69, -3.34, 15.55], [0.0, 0.0, 16.82], [10.14, -2.51, 16.82], [11.58, -1.67, 18.09], [7.24, 0.84, 18.09], [10.14, -0.84, 19.41], [8.69, -3.34, 19.41], [11.58, -1.67, 20.74], [7.24, 0.84, 20.74], [10.13, 2.5, 22.03], [10.15, -2.5, 22.02], [10.15, -0.83, 23.29], [8.67, -3.35, 23.25], [11.59, -1.67, 24.63], [7.23, 0.83, 24.56], [10.08, -0.86, 25.92], [8.71, -3.32, 25.82], [10.09, -2.55, 26.99], [2.77, -1.96, 50.8], [3.82, -0.04, 49.74], [6.4, 0.15, 50.03], [10.23, -2.9, 48.74], [9.83, 2.29, 49.08], [3.32, -2.88, 48.71], [5.73, -3.22, 48.18], [6.67, -0.96, 47.92], [8.95, -1.39, 47.14], [10.23, 0.9, 46.94], [2.58, -2.11, 46.51], [3.36, 0.34, 46.1], [5.92, 0.03, 45.82], [9.62, -2.79, 45.29], [9.08, 2.08, 44.88], [2.85, -3.32, 44.47], [5.15, -3.76, 43.97], [6.19, -1.42, 43.65], [8.71, -1.88, 43.24], [9.56, 0.53, 42.84], [1.97, -2.25, 42.52], [2.74, -0.04, 42.01], [5.08, -0.23, 41.61], [8.99, -3.12, 41.21], [8.39, 1.46, 40.7], [2.19, -3.73, 40.38], [4.7, -4.19, 39.98], [5.56, -1.78, 39.57], [8.1, -2.05, 39.25], [8.87, 0.15, 38.74], [11.22, -0.04, 38.34], [2.09, -0.41, 37.94], [4.38, -0.85, 37.43], [8.32, -3.53, 37.12], [7.94, 1.02, 36.71], [11.69, -1.58, 36.3], [4.1, -4.36, 35.99], [4.87, -2.16, 35.48], [7.22, -2.35, 35.08], [8.22, -0.22, 34.67], [10.52, -0.65, 34.17], [1.43, -0.82, 33.85], [3.95, -1.3, 33.43], [4.78, 1.11, 33.04], [7.36, 0.9, 32.78], [11.16, -1.97, 32.19], [3.35, -4.6, 31.81], [4.06, -2.36, 31.24], [6.46, -2.9, 30.96], [7.74, -0.66, 30.71], [10.26, -0.84, 30.27], [0.53, -0.78, 29.32], [3.18, -1.46, 29.2], [4.48, 0.43, 29.63], [6.63, 0.45, 28.67], [10.96, -2.89, 29.47]], "largest_force_eV_per_A": 0.021}, "notes_on_the_results": {"warnings": ["Alone, the slab of LiNbO₂ has states deep in its gap, as a face that isn't fully reconstructed does. Its bare levels, the dipole and the work may therefore be far from a real surface's, and so may the line-up where the crystals hardly bond.", "r²SCAN all but closes CuInSe₂'s gap, so its edges are less sure.", "In r²SCAN's narrower gaps the two crystals' bands overlap, so charge that passes between them may make the offsets too small.", "The joined cell has rearranged, moving an atom of Cu in CuInSe₂ by 1.6 Å, and another search could end elsewhere."]}, "run_times": ["structure search with the learned potential PET-MAD and D3 (184 atoms): 375 s on 16 vCPUs (AMD EPYC).", "r²SCAN+rVV10 potentials and edges of a bulk crystal in our DFT code, 2 runs (8 atoms): 8 to 10 s each on 16 vCPUs (AMD EPYC).", "HSE06 band edges of a bulk crystal in our DFT code, 2 runs (8 atoms): 5 to 13 s each on 16 vCPUs (AMD EPYC).", "r²SCAN+rVV10 relaxation of a slab in our DFT code, 4 runs (56 to 184 atoms): 143 to 2,673 s each on 16 vCPUs (Intel Xeon).", "r²SCAN+rVV10 single point of a slab in our DFT code, 4 runs (56 to 184 atoms): 63 to 638 s each on 16 vCPUs (Intel Xeon).", "r²SCAN+rVV10 relaxation of a slab in our DFT code (128 atoms): 155 s on 16 vCPUs (AMD EPYC).", "r²SCAN+rVV10 single point of a slab in our DFT code (128 atoms): 77 s on 16 vCPUs (AMD EPYC)."]}